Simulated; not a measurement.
{"formula": "Rb2AlTe3O12", "space_group": "R-3m", "property": "magnetocrystalline anisotropy and orbital moments", "method": {"name": "r²SCAN with spin–orbit coupling, by second variation with a local stand-in for r²SCAN's exchange–correlation kernel in the spins' response", "program": "dft", "known_error": "On 20 ferromagnetic metals in our tests, given their measured structures and orders, it had the measured easy direction for 15 and the anisotropy constant within a factor of two for 10, but another order can reverse its sign."}, "notes": ["These values belong to the calculated collinear order, which may well not be the real one, and another order would have others.", "The finest k-mesh has 1,944 points, with 142 empty bands and a smearing of 0.1 eV.", "An element's sites are numbered as they come in the structure.", "The remaining notes are on the crystal's structure and ground state.", "Without a U, r²SCAN can turn an insulating oxide or halide with moments into a metal.", "r²SCAN can give a metal moments that are too large, or that the real one lacks, and can choose the wrong order."], "caution": "The crystal's structure or ground state is in some doubt; see the notes after the results.", "values": {"anisotropy_constant_MJ_per_m3": null}, "structure": {"cell": {"a": 7.175, "c": 16.918}, "sites": [["Rb", "6c", 0, 0, 0.3686], ["Al", "3a", 0, 0, 0], ["Te", "9d", 0.5, 0, 0.5], ["O", "18h", 0.1275, 0.8725, 0.9399], ["O", "18h", 0.1315, 0.8685, 0.1944]], "relaxed_in": "r²SCAN", "starting_structure": "a guess, made by putting other elements into another crystal's structure, and relaxing or resizing it with learned potentials"}, "ground_state": {"method": "r²SCAN", "program": "dft", "energy_above_hull_meV_per_atom": 5, "magnetic_order": "ferromagnetic", "kind_of_order_is_decided_in_this_method": false}, "notes_on_the_results": {"notes": ["None of the figures below is given as a value, since it is an oxide or a halide that comes out as a metal, which is often false and then spoils the anisotropy.", "Spin–orbit coupling is added to the collinear state by second variation. In r²SCAN the spin moments within atomic spheres are O1 0.13 μB.", "The easy axis comes out as c. Spins at right angles to it, along a, cost 0.0011 meV per magnetic atom more, so K = 0.0042 MJ/m³, to within about 0.0001 from the k-points and their smearing.", "Orbital moments within atomic spheres are all under 0.002 μB.", "The remaining notes are on the crystal's structure and ground state.", "The magnetic order is undecided, since a rougher run with opposed spins, which are slight within the atomic spheres, ended near or below parallel spins and wasn't followed up.", "The ground state's Fermi level lies about 0.2 eV below a gap of about 1.9 eV, with 1 hole between them for every 18 atoms."]}, "run_times": {"this_property": ["r²SCAN single point with force-theorem magnetic anisotropy, 2 runs (18 atoms, 243 k-points, spin-polarised): 81 s and 82 s (1,944-point k-mesh for the non-self-consistent bands) on 16 vCPUs.", "pymatgen, Ewald sums of magnetic dipoles: 1 s on 4 vCPUs (AMD EPYC).", "Together these used 44 vCPU-minutes."]}}